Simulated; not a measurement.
{"step": "AlHCl2* → AlHCl* + Cl*", "face": "Al₃Ta(110)", "method": "r²SCAN+rVV10 single points in two plane-wave PAW programs, our DFT code and VASP 6.6.1 (at 600 eV, mostly on its GW or hard potentials, with real-space projectors and from a rough start in RPBE), on a saddle and the minima on its two sides, as rev-vdW-DF2 made them from a learned potential's path. They share the slab of 84 atoms, the k-mesh and the smearing. Both values are without spin, so that they can be compared. rev-vdW-DF2 found no moment at the saddle, though r²SCAN may have a lower, magnetic state. The minima needn't be the lowest states of the reactants and products, and a star marks what is adsorbed. This tests the programs, and says nothing of the functional's own error.", "bonded": {"before": "Al to 3 Al and 1 Ta; Cl to 1 Al (×2); H to 1 Al", "top": "Al to 3 Al and 1 Ta; Cl to 2 Al; H to 1 Al", "after": "Al to 3 Al and 1 Ta; Cl to 2 Al; H to 1 Al"}, "top_above_the_minimum_before_it_eV": {"our DFT code": 0.605, "VASP": 0.606, "difference": "0.001 eV, 0.2% of their mean size"}, "top_above_the_minimum_after_it_eV": {"our DFT code": 0.011, "VASP": 0.013, "difference": "0.002 eV, of values near zero"}, "run_times": ["r²SCAN+rVV10 single point on a slab in our DFT code, with a search for lower electronic states, 3 runs (88 atoms): 109 to 164 s each on 16 vCPUs (AMD EPYC)."]}